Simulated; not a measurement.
{"formula": "Sc4Cu3Ag", "space_group": "P4/mmm", "property": "plasma frequency and Fermi velocity", "method": {"name": "r²SCAN", "program": "The DFT code and BoltzTraP2 26.3.1", "known_error": "In our tests on 28 metals, its plasma frequencies missed the measured ones by 13% in the median and were mostly too high, most of all in the magnets Fe and FeSn, at 1.7 and 2.6 times the measured."}, "notes": ["BoltzTraP2 interpolated the bands from 156 irreducible k-points. The sums over the Fermi surface are at 300 K, without spin–orbit coupling. The plasma frequency is Drude's, unscreened. All electrons are taken to have one mean free path λ, which isn't calculated. Correlations that make electrons heavier are left out."], "structure": {"cell": {"a": 3.266, "c": 13.267}, "sites": [["Sc", "2g", 0, 0, 0.1211], ["Sc", "2g", 0, 0, 0.3615], ["Cu", "1c", 0.5, 0.5, 0], ["Cu", "2h", 0.5, 0.5, 0.2421], ["Ag", "1d", 0.5, 0.5, 0.5]], "relaxed_in": "r²SCAN", "starting_structure": "a guess, made by putting other elements into another crystal's structure, and relaxing or resizing it with learned potentials"}, "values": {"plasma_frequency_eV": 4.94, "rms_fermi_velocity_1e5_m_per_s": 5.1, "resistivity_times_mean_free_path_1e-16_ohm_m2": 10.7, "lowest_plasma_frequency_eV": 4.81, "highest_plasma_frequency_eV": 5.01, "resistivity_times_mean_free_path_along_best_axis_1e-16_ohm_m2": 9.95, "resistivity_times_mean_free_path_along_worst_axis_1e-16_ohm_m2": 12.5}, "ground_state": {"method": "r²SCAN", "program": "dft", "energy_above_hull_meV_per_atom": 2, "magnetic_order": "none"}, "notes_on_the_results": {"notes": ["The plasma frequency is 5.01 eV in the ab plane and 4.81 along c, with a root mean square of 4.94. On their own k-mesh, these sums have 0.64 states per eV and atom at the Fermi level.", "The resistivity times λ is 9.95 × 10⁻¹⁶ Ω m² in the ab plane and 12.5 along c, with a harmonic mean of 10.7."]}, "run_times": {"this_property": ["r²SCAN single point with band energies, 2 runs (8 atoms, 288 k-points): 18 s (bands at 70 k-points) and 19 s (bands at 156 k-points) on 4 vCPUs (AMD EPYC).", "r²SCAN single point with band energies (8 atoms, 288 k-points, bands at 320 k-points): 12 s on 16 vCPUs (AMD EPYC).", "BoltzTraP2, band interpolation and Boltzmann transport, 2 runs (8 atoms, 8 bands): 7 s (70 irreducible k-points) and 7 s (156 irreducible k-points) on 4 vCPUs (AMD EPYC).", "Together these used 6.6 vCPU-minutes."]}}